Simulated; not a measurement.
{"material": "F-43m ZnS(100) on C2/c Bi₂Ti₄O₁₁(100)", "family": "junctions of semiconductors and insulators", "design": {"substrate": "Bi2Ti4O11", "film": "ZnS", "fit": 1}, "method": "One abrupt interface between two stoichiometric slabs in vacuum, at 0 K, with the film strained to the substrate. Indices are on the axes of each space group's standard setting. Each crystal was relaxed beforehand in r²SCAN+rVV10 in VASP. The learned potential PET-MAD ranked its faces and endings, and with D3 chose the arrangement, and but for magnetic metals and some other magnets set the film's thinning and inner displacements and each slab's far face, which DFT holds as they are. r²SCAN+rVV10 in our DFT code (PAW, 480 eV, dipole correction) relaxed up to 6 Å on each side of the interface, and the same atoms of each slab alone, for up to three pairs of endings. The values are those of the pair with the highest work of separation less the cost of its two cuts, which is the potential's less what the bare slabs gain in DFT. Band edges are those of the unstrained bulk crystals in HSE06, plus any spin–orbit shift from r²SCAN in VASP, lined up by the atoms' potentials in each slab's middle, and followed to the interface along any field there.", "check_against_measurements": {"summary": "The valence offsets were compared with published measurements on 103 pairs, whatever face was measured, and the conduction offsets on 40, many of them derived from measured gaps. They were 0.91 and 0.93 eV off (root mean square). Half of the valence offsets were within 0.38 eV, but 19 missed by over 1 eV, and the worst by 3.9 eV. Sorted afterwards, those with a face that is said to be made neutral by a partly filled plane, or with a warning of a field, did no better than predicting no change, and those with a gap of over 6 eV were about 1.2 eV off. The work and the dipole are unchecked. About a fifth of the library was added after this comparison: most of its magnets, ordered alloys and semimetals, every crystal of over 24 atoms, and those with Pr, Nd or a noble gas.", "properties": {"valence offset": {"bar": "missed, with a mean error in a change of 0.92 eV, against a bar of 0.35 and 1.76 for predicting no change", "least_change_taken_as_resolved": "0.95 eV"}, "conduction offset": {"bar": "missed, with a mean error in a change of 0.70 eV, against a bar of 0.35 and 1.42 for predicting no change", "least_change_taken_as_resolved": "0.95 eV"}}}, "known_limit": "Our DFT code often warns that a k-mesh, which is shifted off Γ, lacks the crystal's symmetry. For 107 bulk crystals with that warning, the HSE06 gaps were within 0.1 eV of VASP's. Its effect on the slabs is untested.", "warnings": ["Only those faces of Bi₂Ti₄O₁₁ that have small cells were tried, so it may have one of lower energy.", "Nothing tests how far the two crystals would react in time, or whether this interface could be grown. Other faces, endings or oxygen contents can give very different values."], "caution": "Some of these results are doubtful; see the notes after them.", "substrate": {"formula": "Bi2Ti4O11", "space_group": "C2/c", "lattice_lengths_A": [14.6, 3.801, 14.941], "face": "(100)", "cells_in_the_ending": 1, "outer_planes_before_relaxing": "BiO, O at 0.8 Å, O at 1.3 Å, BiO at 2.1 Å (the cut goes through a plane of Bi₂O₂, and leaves it partly filled, with BiO)", "on_the_relaxed_bare_face": "each element's outermost atom lies at a depth of 0.0 Å for O, 0.1 Å for Bi and 2.5 Å for Ti", "hse06_gap_eV": 3.56, "r2scan_rvv10_gap_without_spin_orbit_coupling_eV": 2.52, "spin_orbit_coupling_included": true, "bare_ionisation_energy_eV": 7.04, "bare_electron_affinity_eV": 3.48}, "film": {"formula": "ZnS", "space_group": "F-43m", "lattice_lengths_A": [5.37, 5.37, 5.37], "face": "(100)", "cells_in_the_ending": 2, "outer_planes_before_relaxing": "Zn, S₂ at 1.3 Å, Zn₂ at 2.7 Å", "on_the_relaxed_bare_face": "each element's outermost atom lies at a depth of 0.0 Å for Zn and 0.2 Å for S", "note": "The lattice lengths are the unstrained crystal's, and the bare levels the strained film's.", "hse06_gap_eV": 3.4, "r2scan_rvv10_gap_without_spin_orbit_coupling_eV": 2.7, "spin_orbit_coupling_included": true, "bare_ionisation_energy_eV": 6.28, "bare_electron_affinity_eV": 2.87}, "fit": "8 cells of ZnS(100) on 2 of Bi₂Ti₄O₁₁(100), with [011] along [010], in 113.6 Å² and 316 atoms; the film is strained by +0.1% and −1.6% in the plane and +1.0% along its normal", "values": {"valence_offset_eV": 1.46, "conduction_offset_eV": 1.31, "work_of_separation_J_per_m2": 0.37, "shortest_distance_across_A": 1.98, "interface_dipole_eV": 0.7, "alignment": "staggered (type II), with the lower conduction edge in Bi₂Ti₄O₁₁ and the higher valence edge in ZnS"}, "standard_errors": {}, "definitions": {"valence_offset_eV": "The film's valence edge less the substrate's.", "conduction_offset_eV": "The film's conduction edge less the substrate's.", "work_of_separation_J_per_m2": "The energy to part the interface into two relaxed slabs, with the film still strained.", "shortest_distance_across_A": "The shortest distance between an atom of the substrate and one of the film.", "interface_dipole_eV": "How far joining raises the film's levels against the substrate's, from where a common vacuum level puts them."}, "search": ["the learned potential PET-MAD, with D3's dispersion, relaxed 32 placings of 2 pairs of endings, and has a work of separation of 0.42 J/m² for this one", "Bi₂Ti₄O₁₁ ends, before relaxing and in one cell of its face, in BiO, O at 0.8 Å, O at 1.3 Å, BiO at 2.1 Å (the cut goes through a plane of Bi₂O₂, and leaves it partly filled, with BiO)", "ZnS(100) is made neutral by a partly filled outer plane, and ends, before relaxing and in 2 cells of its face, in Zn, S₂ at 1.3 Å, Zn₂ at 2.7 Å"], "other_endings": ["in the same DFT with ZnS ending in S, Zn₂ at 1.3 Å, S₂ at 2.7 Å, which ranks 0.54 J/m² behind: valence offset −1.25 eV, conduction offset −1.41 eV, dipole −0.19 eV and work of separation 0.12 J/m², with a bare ionisation energy of 8.10 eV for ZnS and S–O nearest across (its joined cell's furthest atom, of O, moved 0.57 Å)"], "bonding": "shortest distance across 1.98 Å (Zn–O, the film's atom first); contacts within 1.17 times their covalent radii and 0.7 Å of both atoms' shortest: Zn–O 1.8 per nm² at 1.98 Å", "structure": {"cell_A": [[7.603, 0.0, 0.0], [0.0, 14.941, 0.0], [0.0, 0.0, 56.0]], "symbols": "Bi O O O O Bi Ti Ti O O O O Ti Ti O O O O O O Ti Ti O O O O Ti Ti Bi Bi O O O O O O O O Bi Bi Ti Ti O O O O Ti Ti O O O O O O Ti Ti O O O O Ti Ti Bi Bi O O O O O O O O Bi Bi Ti Ti O O O O Ti Ti O O O O O O Ti Ti O O O O Ti Ti Bi O O O O Bi Bi O O O O Bi Ti Ti O O O O Ti Ti O O O O O O Ti Ti O O O O Ti Ti Bi Bi O O O O O O O O Bi Bi Ti Ti O O O O Ti Ti O O O O O O Ti Ti O O O O Ti Ti Bi Bi O O O O O O O O Bi Bi Ti Ti O O O O Ti Ti O O O O O O Ti Ti O O O O Ti Ti Bi O O O O Bi Zn S S Zn Zn S S Zn Zn S S Zn Zn S S Zn Zn S S Zn Zn S S Zn Zn S S Zn Zn S S Zn Zn S S Zn Zn S S Zn Zn S S Zn Zn S S Zn Zn S S Zn Zn S S Zn Zn S S Zn Zn S S Zn Zn S S Zn Zn S S Zn Zn S S Zn Zn S S Zn Zn S S Zn Zn S S Zn Zn S S Zn Zn S S Zn Zn S S Zn Zn S S Zn Zn S S Zn Zn S S Zn", "substrate_atoms": 204, "positions_from_the_learned_potential_A": [[2.53, 13.51, 6.83], [0.9, 12.09, 6.71], [0.99, 0.03, 7.51], [2.89, 9.57, 7.93], [2.82, 12.54, 8.69], [0.7, 11.03, 8.53], [2.82, 8.24, 9.2], [0.94, 0.49, 9.27], [2.86, 0.28, 9.42], [0.94, 7.75, 9.11], [2.84, 6.33, 10.02], [0.95, 13.8, 10.26], [2.84, 13.6, 10.59], [0.95, 6.22, 10.54], [2.84, 9.29, 10.62], [0.96, 2.05, 10.28], [2.93, 11.91, 11.32], [0.91, 4.56, 11.3], [0.94, 7.16, 12.03], [2.85, 14.48, 12.15], [0.95, 2.81, 11.89], [2.84, 10.31, 12.15], [0.96, 10.12, 12.49], [2.85, 2.56, 12.33], [0.94, 1.19, 13.33], [2.86, 8.66, 13.33], [0.98, 8.39, 13.44], [2.82, 0.92, 13.44], [0.69, 12.9, 13.9], [3.11, 5.43, 13.9], [0.98, 3.97, 13.99], [2.82, 11.44, 13.99], [0.9, 6.82, 14.67], [2.9, 14.29, 14.67], [1.0, 9.3, 15.24], [2.8, 1.83, 15.24], [0.92, 12.15, 15.92], [2.88, 4.68, 15.92], [1.21, 3.22, 16.01], [2.6, 10.69, 16.01], [0.92, 7.73, 16.46], [2.88, 0.26, 16.46], [0.96, 14.93, 16.57], [2.84, 7.46, 16.57], [0.94, 6.0, 17.44], [2.86, 13.47, 17.44], [0.95, 13.27, 17.81], [2.85, 5.8, 17.81], [0.95, 9.02, 17.82], [2.85, 1.55, 17.82], [1.04, 11.6, 18.6], [2.76, 4.13, 18.6], [2.85, 6.71, 19.37], [0.95, 14.18, 19.37], [2.85, 2.46, 19.39], [0.95, 9.93, 19.39], [2.86, 9.73, 19.75], [0.94, 2.26, 19.75], [2.84, 0.79, 20.62], [0.96, 8.26, 20.62], [2.88, 7.99, 20.73], [0.92, 0.52, 20.73], [2.6, 12.51, 21.19], [1.21, 5.04, 21.19], [2.88, 3.58, 21.28], [0.92, 11.05, 21.28], [2.8, 6.43, 21.96], [1.0, 13.9, 21.96], [2.9, 8.91, 22.53], [0.9, 1.44, 22.53], [2.82, 11.75, 23.21], [0.98, 4.28, 23.21], [3.11, 2.83, 23.3], [0.69, 10.3, 23.3], [2.82, 7.34, 23.75], [0.98, 14.81, 23.75], [2.85, 14.59, 24.0], [0.94, 7.09, 23.83], [2.85, 5.61, 24.69], [0.95, 13.13, 24.86], [2.84, 12.89, 25.31], [0.96, 5.42, 25.01], [2.86, 8.55, 25.18], [0.78, 1.2, 25.07], [2.88, 11.15, 25.91], [0.86, 3.79, 25.78], [0.97, 6.4, 26.59], [2.83, 13.66, 26.95], [0.92, 2.14, 26.59], [2.85, 9.49, 26.67], [0.97, 9.38, 27.19], [2.84, 1.79, 26.75], [0.92, 0.6, 27.91], [2.86, 7.9, 28.14], [0.95, 7.47, 28.01], [2.84, 0.29, 27.9], [2.88, 4.73, 28.6], [1.19, 3.3, 28.35], [0.72, 6.15, 29.25], [2.86, 0.82, 29.65], [2.85, 3.64, 30.46], [0.99, 2.15, 30.19], [6.33, 13.51, 6.83], [4.7, 12.09, 6.71], [4.79, 0.03, 7.51], [6.69, 9.57, 7.93], [6.62, 12.54, 8.69], [4.5, 11.03, 8.53], [6.62, 8.24, 9.2], [4.74, 0.49, 9.27], [6.66, 0.28, 9.42], [4.74, 7.75, 9.11], [6.64, 6.33, 10.02], [4.75, 13.8, 10.26], [6.65, 13.6, 10.59], [4.75, 6.22, 10.54], [6.65, 9.29, 10.62], [4.76, 2.05, 10.28], [6.73, 11.91, 11.32], [4.71, 4.56, 11.3], [4.74, 7.16, 12.03], [6.65, 14.48, 12.15], [4.75, 2.81, 11.89], [6.64, 10.31, 12.15], [4.76, 10.12, 12.49], [6.65, 2.56, 12.33], [4.74, 1.19, 13.33], [6.67, 8.66, 13.33], [4.78, 8.39, 13.44], [6.62, 0.92, 13.44], [4.5, 12.9, 13.9], [6.91, 5.43, 13.9], [4.78, 3.97, 13.99], [6.62, 11.44, 13.99], [4.7, 6.82, 14.67], [6.7, 14.29, 14.67], [4.8, 9.3, 15.24], [6.6, 1.83, 15.24], [4.72, 12.15, 15.92], [6.68, 4.68, 15.92], [5.01, 3.22, 16.01], [6.4, 10.69, 16.01], [4.72, 7.73, 16.46], [6.68, 0.26, 16.46], [4.76, 14.93, 16.57], [6.64, 7.46, 16.57], [4.74, 6.0, 17.44], [6.66, 13.47, 17.44], [4.75, 13.27, 17.81], [6.65, 5.8, 17.81], [4.75, 9.02, 17.82], [6.65, 1.55, 17.82], [4.84, 11.6, 18.6], [6.56, 4.13, 18.6], [6.65, 6.71, 19.37], [4.75, 14.18, 19.37], [6.65, 2.46, 19.39], [4.75, 9.93, 19.39], [6.66, 9.73, 19.75], [4.74, 2.26, 19.75], [6.64, 0.79, 20.62], [4.76, 8.26, 20.62], [6.68, 7.99, 20.73], [4.72, 0.52, 20.73], [6.4, 12.51, 21.19], [5.01, 5.04, 21.19], [6.68, 3.58, 21.28], [4.72, 11.05, 21.28], [6.6, 6.43, 21.96], [4.8, 13.9, 21.96], [6.7, 8.91, 22.53], [4.7, 1.44, 22.53], [6.62, 11.75, 23.21], [4.78, 4.28, 23.21], [6.91, 2.83, 23.3], [4.5, 10.3, 23.3], [6.62, 7.34, 23.75], [4.78, 14.81, 23.75], [6.65, 14.48, 23.91], [4.74, 7.09, 23.83], [6.65, 5.63, 24.71], [4.74, 13.14, 24.86], [6.64, 12.9, 25.26], [4.75, 5.42, 25.01], [6.66, 8.58, 25.17], [4.89, 1.21, 25.06], [6.68, 11.19, 25.93], [4.69, 3.8, 25.79], [4.74, 6.42, 26.58], [6.65, 13.73, 26.9], [4.77, 2.14, 26.59], [6.65, 9.5, 26.66], [4.74, 9.39, 27.19], [6.64, 1.99, 27.11], [4.76, 0.58, 27.88], [6.66, 8.01, 28.06], [4.77, 7.47, 28.01], [6.64, 0.22, 27.99], [6.68, 4.74, 28.45], [4.51, 3.28, 28.36], [4.98, 6.14, 29.24], [6.62, 0.31, 29.84], [6.66, 3.41, 30.06], [4.73, 2.13, 30.2], [0.95, 5.33, 49.29], [0.96, 3.23, 49.07], [4.75, 3.7, 49.07], [6.66, 3.47, 47.68], [2.86, 3.47, 47.68], [2.84, 5.34, 46.3], [2.87, 1.6, 46.3], [0.95, 5.34, 44.95], [0.95, 1.6, 44.97], [0.95, 3.47, 43.6], [4.75, 3.47, 43.6], [2.85, 14.67, 42.26], [2.85, 3.47, 42.26], [2.85, 5.34, 40.88], [2.85, 1.6, 40.88], [0.95, 5.34, 39.54], [0.95, 1.6, 39.54], [0.95, 3.47, 38.17], [4.75, 3.47, 38.17], [2.85, 14.64, 36.81], [2.85, 3.44, 36.83], [2.85, 5.35, 35.5], [2.85, 1.57, 35.47], [4.77, 1.51, 34.14], [0.93, 1.51, 34.14], [0.75, 3.48, 32.91], [4.96, 3.48, 32.91], [2.86, 3.81, 32.41], [0.95, 12.8, 49.29], [0.96, 10.7, 49.07], [4.75, 11.17, 49.07], [6.66, 10.94, 47.68], [2.86, 10.94, 47.68], [2.84, 12.81, 46.3], [2.87, 9.07, 46.3], [0.95, 12.81, 44.95], [0.95, 9.07, 44.97], [0.95, 10.94, 43.6], [4.75, 10.94, 43.6], [2.85, 7.2, 42.26], [2.85, 10.94, 42.26], [2.85, 12.81, 40.88], [2.85, 9.07, 40.88], [0.95, 12.81, 39.54], [0.95, 9.07, 39.54], [0.95, 10.94, 38.17], [4.75, 10.94, 38.17], [2.85, 7.24, 36.83], [2.85, 10.96, 36.81], [2.85, 12.8, 35.4], [2.85, 9.09, 35.43], [4.77, 9.07, 34.06], [0.94, 9.07, 34.06], [0.74, 10.94, 32.66], [4.96, 10.94, 32.66], [2.85, 10.98, 32.47], [4.75, 9.07, 49.29], [4.76, 6.97, 49.07], [0.95, 7.43, 49.07], [2.85, 7.2, 47.68], [6.66, 7.2, 47.68], [6.64, 9.07, 46.3], [6.67, 5.34, 46.3], [4.76, 9.07, 44.95], [4.76, 5.34, 44.97], [4.75, 7.2, 43.6], [0.95, 7.2, 43.6], [6.66, 3.47, 42.26], [6.66, 7.2, 42.26], [6.66, 9.07, 40.88], [6.66, 5.34, 40.88], [4.76, 9.07, 39.54], [4.76, 5.34, 39.54], [4.75, 7.2, 38.17], [0.95, 7.2, 38.17], [6.66, 3.45, 36.83], [6.66, 7.25, 36.85], [6.66, 9.07, 35.44], [6.66, 5.38, 35.53], [0.93, 5.42, 34.18], [4.77, 5.42, 34.19], [4.55, 7.19, 32.67], [1.14, 7.19, 32.66], [6.65, 7.1, 32.29], [4.75, 1.6, 49.29], [4.76, 14.44, 49.07], [0.95, 14.9, 49.07], [2.85, 14.67, 47.68], [6.66, 14.67, 47.68], [6.64, 1.6, 46.3], [6.67, 12.81, 46.3], [4.76, 1.6, 44.95], [4.76, 12.81, 44.97], [4.75, 14.67, 43.6], [0.95, 14.67, 43.6], [6.66, 10.94, 42.26], [6.66, 14.67, 42.26], [6.66, 1.6, 40.88], [6.66, 12.81, 40.88], [4.76, 1.6, 39.54], [4.76, 12.81, 39.54], [4.75, 14.67, 38.17], [0.95, 14.67, 38.17], [6.66, 10.94, 36.81], [6.66, 14.65, 36.85], [6.65, 1.57, 35.51], [6.65, 12.81, 35.46], [0.9, 12.85, 34.05], [4.8, 12.85, 34.05], [4.63, 14.69, 32.66], [1.06, 14.68, 32.65], [6.65, 14.66, 31.71]], "relaxed_positions_A": [[2.53, 13.51, 6.83], [0.9, 12.09, 6.71], [0.99, 0.03, 7.51], [2.89, 9.57, 7.93], [2.82, 12.54, 8.69], [0.7, 11.03, 8.53], [2.82, 8.24, 9.2], [0.94, 0.49, 9.27], [2.86, 0.28, 9.42], [0.94, 7.75, 9.11], [2.84, 6.33, 10.02], [0.95, 13.8, 10.26], [2.84, 13.6, 10.59], [0.95, 6.22, 10.54], [2.84, 9.29, 10.62], [0.96, 2.05, 10.28], [2.93, 11.91, 11.32], [0.91, 4.56, 11.3], [0.94, 7.16, 12.03], [2.85, 14.48, 12.15], [0.95, 2.81, 11.89], [2.84, 10.31, 12.15], [0.96, 10.12, 12.49], [2.85, 2.56, 12.33], [0.94, 1.19, 13.33], [2.86, 8.66, 13.33], [0.98, 8.39, 13.44], [2.82, 0.92, 13.44], [0.69, 12.9, 13.9], [3.11, 5.43, 13.9], [0.98, 3.97, 13.99], [2.82, 11.44, 13.99], [0.9, 6.82, 14.67], [2.9, 14.29, 14.67], [1.0, 9.3, 15.24], [2.8, 1.83, 15.24], [0.92, 12.15, 15.92], [2.88, 4.68, 15.92], [1.21, 3.22, 16.01], [2.6, 10.69, 16.01], [0.92, 7.73, 16.46], [2.88, 0.26, 16.46], [0.96, 14.93, 16.57], [2.84, 7.46, 16.57], [0.94, 6.0, 17.44], [2.86, 13.47, 17.44], [0.95, 13.27, 17.81], [2.85, 5.8, 17.81], [0.95, 9.02, 17.82], [2.85, 1.55, 17.82], [1.04, 11.6, 18.6], [2.76, 4.13, 18.6], [2.85, 6.71, 19.37], [0.95, 14.18, 19.37], [2.85, 2.46, 19.39], [0.95, 9.93, 19.39], [2.86, 9.73, 19.75], [0.94, 2.26, 19.75], [2.84, 0.79, 20.62], [0.96, 8.26, 20.62], [2.88, 7.99, 20.73], [0.92, 0.52, 20.73], [2.6, 12.51, 21.19], [1.21, 5.04, 21.19], [2.88, 3.58, 21.28], [0.92, 11.05, 21.28], [2.8, 6.43, 21.96], [1.0, 13.9, 21.96], [2.9, 8.91, 22.53], [0.9, 1.44, 22.53], [2.82, 11.75, 23.21], [0.98, 4.28, 23.21], [3.11, 2.83, 23.3], [0.69, 10.3, 23.3], [2.82, 7.34, 23.75], [0.98, 14.81, 23.75], [2.85, 14.6, 23.99], [0.94, 7.09, 23.82], [2.84, 5.61, 24.7], [0.96, 13.13, 24.84], [2.84, 12.89, 25.31], [0.95, 5.42, 25.02], [2.86, 8.55, 25.17], [0.78, 1.2, 25.07], [2.88, 11.14, 25.89], [0.86, 3.79, 25.78], [0.97, 6.42, 26.58], [2.83, 13.65, 26.94], [0.93, 2.13, 26.61], [2.85, 9.49, 26.67], [0.98, 9.39, 27.17], [2.84, 1.77, 26.75], [0.92, 0.6, 27.91], [2.86, 7.92, 28.13], [0.94, 7.49, 28.01], [2.84, 0.29, 27.92], [2.86, 4.7, 28.63], [1.21, 3.29, 28.35], [0.67, 6.15, 29.23], [2.86, 0.83, 29.65], [2.85, 3.63, 30.48], [0.98, 2.14, 30.22], [6.33, 13.51, 6.83], [4.7, 12.09, 6.71], [4.79, 0.03, 7.51], [6.69, 9.57, 7.93], [6.62, 12.54, 8.69], [4.5, 11.03, 8.53], [6.62, 8.24, 9.2], [4.74, 0.49, 9.27], [6.66, 0.28, 9.42], [4.74, 7.75, 9.11], [6.64, 6.33, 10.02], [4.75, 13.8, 10.26], [6.65, 13.6, 10.59], [4.75, 6.22, 10.54], [6.65, 9.29, 10.62], [4.76, 2.05, 10.28], [6.73, 11.91, 11.32], [4.71, 4.56, 11.3], [4.74, 7.16, 12.03], [6.65, 14.48, 12.15], [4.75, 2.81, 11.89], [6.64, 10.31, 12.15], [4.76, 10.12, 12.49], [6.65, 2.56, 12.33], [4.74, 1.19, 13.33], [6.67, 8.66, 13.33], [4.78, 8.39, 13.44], [6.62, 0.92, 13.44], [4.5, 12.9, 13.9], [6.91, 5.43, 13.9], [4.78, 3.97, 13.99], [6.62, 11.44, 13.99], [4.7, 6.82, 14.67], [6.7, 14.29, 14.67], [4.8, 9.3, 15.24], [6.6, 1.83, 15.24], [4.72, 12.15, 15.92], [6.68, 4.68, 15.92], [5.01, 3.22, 16.01], [6.4, 10.69, 16.01], [4.72, 7.73, 16.46], [6.68, 0.26, 16.46], [4.76, 14.93, 16.57], [6.64, 7.46, 16.57], [4.74, 6.0, 17.44], [6.66, 13.47, 17.44], [4.75, 13.27, 17.81], [6.65, 5.8, 17.81], [4.75, 9.02, 17.82], [6.65, 1.55, 17.82], [4.84, 11.6, 18.6], [6.56, 4.13, 18.6], [6.65, 6.71, 19.37], [4.75, 14.18, 19.37], [6.65, 2.46, 19.39], [4.75, 9.93, 19.39], [6.66, 9.73, 19.75], [4.74, 2.26, 19.75], [6.64, 0.79, 20.62], [4.76, 8.26, 20.62], [6.68, 7.99, 20.73], [4.72, 0.52, 20.73], [6.4, 12.51, 21.19], [5.01, 5.04, 21.19], [6.68, 3.58, 21.28], [4.72, 11.05, 21.28], [6.6, 6.43, 21.96], [4.8, 13.9, 21.96], [6.7, 8.91, 22.53], [4.7, 1.44, 22.53], [6.62, 11.75, 23.21], [4.78, 4.28, 23.21], [6.91, 2.83, 23.3], [4.5, 10.3, 23.3], [6.62, 7.34, 23.75], [4.78, 14.81, 23.75], [6.65, 14.48, 23.89], [4.74, 7.09, 23.82], [6.65, 5.62, 24.71], [4.74, 13.13, 24.85], [6.65, 12.9, 25.26], [4.75, 5.42, 25.03], [6.66, 8.58, 25.16], [4.9, 1.22, 25.06], [6.69, 11.18, 25.9], [4.68, 3.79, 25.79], [4.75, 6.42, 26.58], [6.66, 13.73, 26.88], [4.76, 2.13, 26.61], [6.65, 9.5, 26.66], [4.75, 9.39, 27.17], [6.64, 1.99, 27.13], [4.76, 0.57, 27.88], [6.66, 8.04, 28.05], [4.77, 7.49, 28.01], [6.64, 0.22, 28.0], [6.67, 4.74, 28.45], [4.5, 3.27, 28.37], [5.04, 6.15, 29.23], [6.63, 0.28, 29.84], [6.66, 3.4, 30.04], [4.74, 2.14, 30.24], [0.95, 5.32, 49.29], [0.95, 3.22, 49.07], [4.75, 3.68, 49.07], [6.65, 3.45, 47.69], [2.85, 3.45, 47.68], [2.83, 5.32, 46.31], [2.87, 1.58, 46.3], [0.95, 5.32, 44.95], [0.95, 1.58, 44.97], [0.95, 3.45, 43.6], [4.75, 3.45, 43.6], [2.85, 14.66, 42.26], [2.85, 3.45, 42.26], [2.85, 5.32, 40.89], [2.85, 1.58, 40.89], [0.95, 5.32, 39.55], [0.95, 1.58, 39.55], [0.95, 3.45, 38.17], [4.75, 3.45, 38.17], [2.85, 14.62, 36.83], [2.85, 3.42, 36.83], [2.85, 5.33, 35.5], [2.85, 1.55, 35.47], [4.77, 1.48, 34.15], [0.93, 1.48, 34.15], [0.74, 3.45, 32.9], [4.96, 3.46, 32.9], [2.85, 3.81, 32.45], [0.95, 12.79, 49.29], [0.95, 10.69, 49.07], [4.75, 11.15, 49.07], [6.65, 10.92, 47.69], [2.85, 10.92, 47.68], [2.83, 12.79, 46.31], [2.87, 9.05, 46.3], [0.95, 12.79, 44.95], [0.95, 9.06, 44.97], [0.95, 10.92, 43.6], [4.75, 10.92, 43.6], [2.85, 7.19, 42.26], [2.85, 10.92, 42.26], [2.85, 12.79, 40.89], [2.85, 9.06, 40.89], [0.95, 12.79, 39.55], [0.95, 9.05, 39.55], [0.95, 10.92, 38.17], [4.75, 10.92, 38.17], [2.85, 7.22, 36.84], [2.85, 10.94, 36.82], [2.85, 12.78, 35.4], [2.85, 9.07, 35.43], [4.76, 9.06, 34.07], [0.94, 9.06, 34.07], [0.73, 10.92, 32.64], [4.97, 10.92, 32.65], [2.85, 10.96, 32.47], [4.75, 9.05, 49.29], [4.75, 6.95, 49.07], [0.95, 7.42, 49.07], [2.85, 7.19, 47.69], [6.65, 7.19, 47.68], [6.63, 9.06, 46.31], [6.67, 5.32, 46.3], [4.75, 9.06, 44.95], [4.75, 5.32, 44.97], [4.75, 7.19, 43.6], [0.95, 7.19, 43.6], [6.65, 3.45, 42.26], [6.65, 7.19, 42.26], [6.65, 9.06, 40.89], [6.65, 5.32, 40.89], [4.75, 9.05, 39.55], [4.75, 5.32, 39.55], [4.75, 7.19, 38.17], [0.95, 7.19, 38.17], [6.65, 3.43, 36.84], [6.65, 7.23, 36.86], [6.65, 9.05, 35.44], [6.65, 5.36, 35.52], [0.93, 5.43, 34.19], [4.77, 5.43, 34.19], [4.55, 7.18, 32.66], [1.15, 7.18, 32.66], [6.65, 7.09, 32.27], [4.75, 1.58, 49.29], [4.75, 14.42, 49.07], [0.95, 14.89, 49.07], [2.85, 14.66, 47.69], [6.65, 14.66, 47.68], [6.63, 1.58, 46.31], [6.67, 12.79, 46.3], [4.75, 1.58, 44.95], [4.75, 12.79, 44.97], [4.75, 14.66, 43.6], [0.95, 14.66, 43.6], [6.65, 10.92, 42.26], [6.65, 14.66, 42.26], [6.65, 1.58, 40.89], [6.65, 12.79, 40.89], [4.75, 1.58, 39.55], [4.75, 12.79, 39.55], [4.75, 14.66, 38.17], [0.95, 14.66, 38.17], [6.65, 10.93, 36.82], [6.65, 14.63, 36.86], [6.65, 1.54, 35.51], [6.65, 12.79, 35.46], [0.9, 12.82, 34.06], [4.79, 12.82, 34.06], [4.62, 14.66, 32.64], [1.07, 14.66, 32.64], [6.65, 14.63, 31.73]], "largest_force_eV_per_A": 0.025}, "notes_on_the_results": {"warnings": ["Bi₂Ti₄O₁₁'s bare levels, and so the dipole, are those of its partly filled plane, and may be far from a real surface's. So may the line-up, where the crystals hardly bond.", "ZnS's bare levels, and so the dipole, are those of its partly filled plane, and may be far from a real surface's. So may the line-up, where the crystals hardly bond.", "The crystals have begun to react or mix, and the values include that. These atoms have lost at least half of their shortest bonds to their own crystal, and are bonded to the other: 1 O of Bi₂Ti₄O₁₁ (from Bi to Zn)."]}, "run_times": ["structure search with the learned potential PET-MAD and D3 (316 atoms): 1,139 s on 16 vCPUs (AMD EPYC).", "r²SCAN+rVV10 potentials and edges of a bulk crystal in our DFT code, 2 runs (2 to 34 atoms): 4 to 15 s each on 16 vCPUs (AMD EPYC).", "HSE06 band edges of a bulk crystal in our DFT code (34 atoms): 14 s on 60 vCPUs (AMD EPYC).", "HSE06 band edges of a bulk crystal in our DFT code (2 atoms): 9 s on 16 vCPUs (Intel Xeon).", "r²SCAN+rVV10 relaxation of a slab in our DFT code, 5 runs (112 to 316 atoms): 133 to 2,601 s each on 16 vCPUs (AMD EPYC, Intel Xeon).", "r²SCAN+rVV10 single point of a slab in our DFT code, 2 runs (316 atoms): 427 to 445 s each on 60 vCPUs (Intel Xeon).", "r²SCAN+rVV10 single point of a slab in our DFT code, 3 runs (112 to 204 atoms): 125 to 623 s each on 16 vCPUs (Intel Xeon)."]}